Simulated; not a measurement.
{"reaction": "RuO4 + CH3OH → RuO3(CH3O)(OH)", "what": "Addition in the gas: the H–CH3O bond of CH3OH adds across Ru=O, with CH3O going to Ru.", "about": "One reaction of two uncharged molecules in the gas. The first is a precursor for atomic layer or chemical vapour deposition, a fragment of one or the product of its earlier exchanges, and the other a co-reactant, etchant, by-product or radical that it may meet. Such reactions run where doses overlap, and are only analogues of those on a surface. The reaction was listed by rule, so the same pair may react faster in another way, and its molecules may never have been made. Each is taken as a monomer, though some, such as BH3 and many of Al's, dimerise. Formulas show which atoms are joined, and no multiple bonds.", "method": {"program": "PySCF 2.15.1, in Gaussian basis sets with density fitting. Elements beyond Kr have scalar-relativistic core potentials, and lighter ones no relativity.", "search": "The learned potential OrbMol-v2 searched each molecule's shapes, conformers and spins. It sought the path from random guesses with the bonds half made, and by drawing the free molecules together, and followed each saddle down on both sides. Isomers of one complex are taken to interconvert freely.", "structures": "The lowest few forms of each molecule and the lowest path's saddles were relaxed in ωB97X-D3(BJ), in def2-TZVP with def2-SVP on C and H. So were that path's intermediates, and the reactants' complex and the deepest one where the potential binds them by over 34 kJ/mol, in one whole spin. That functional also gave the harmonic vibrations (by finite differences), the dipoles, the Mayer bond orders and the Hirshfeld charges, whose free atoms are spherical, spin-restricted Hartree–Fock ones.", "energies": "Single points on those structures in def2-TZVPD, with no counterpoise correction. ωB97M-V is the main method, and each molecule has the spin that is lowest in it. Open shells are unrestricted, and so is a singlet saddle, pair's complex or molecule with a partly filled d shell, where ωB97X-D3(BJ) finds that lower. Those states were tested for stability only in that functional, from which the others start. The d⁰ molecules of Cr, Ru and Os were tested too, unless a doubt says otherwise, but are taken as open shells only where all four functionals prefer that by 8 kJ/mol or more, since exact exchange favours it. Other singlet molecules are restricted and untested. r²SCAN has no exact exchange, and usually puts barriers too low. Spin–orbit coupling is left out, but for the levels of free O, OH and halogen atoms, which are from separate first-order PBE0 runs in our DFT code.", "CCSD(T)": "On restricted Hartree–Fock orbitals with a frozen core, in def2-TZVPP, plus MP2's change on going to def2-QZVPP. It isn't extrapolated to a complete basis. Transition metals' outer s and p shells, and the d shells of Ga to Br and In to I, are correlated in these valence bases with no counterpoise correction, which overbinds their saddles and complexes (by up to 26 kJ/mol, or 39%, in a few tests in MP2).", "thermal_terms": "Ideal gases at 1 bar, of rigid rotors with unscaled harmonic vibrations, each in one conformer. The entropy of modes under about 100 cm⁻¹ is damped by Grimme's formula. All the methods share these terms.", "rates": "Transition-state theory from the free reactants over each saddle, with Eckart's tunnelling. That is in series with their meeting, as hard spheres 5 Å across, and with the products' parting, by detailed balance with such a meeting (or for a single product, with its falling apart at kT/h). They're forward rates, in the limit of high pressure, with any complex in a steady state. An error of 10 kJ/mol changes one eightfold at 300 °C. The shared entropies' error can be tenfold too, and isn't in the spread."}, "known_errors": ["Against measurements on small molecules, ωB97M-V missed three of our five marks. Its reaction enthalpies are off by 7 kJ/mol on average (8%) in 27 cases with no transition metal, which passed, and by 20 (24%) in 14 with one, which missed. Its 16 rates of abstraction are off threefold on average, which passed. Its 12 other rates are off twentyfold, and their changes between like cases by 106%, which missed. The worst are its only two of transition metals: Ti(NMe2)4 with NH3 is ten million times too slow, for no known reason, and Fe(CO)4 with H2, which changes spin, 20,000 times too fast. Its 20 activation energies are off by 7 kJ/mol (42%), which missed. In that order CCSD(T), which lacks that Ti case, is off by 6%, 16%, elevenfold, eightfold and 21%. Four more cases have no calculated rate. Nearly all the rates are of silanes and germanes, and none is of Mo, W, Ru, Rh or Ir, nor of an exchange between centres, a silylation, an addition to an oxo or a transfer of O.", "In 47 random cases with a rate, most of them small, a separate search from other random starts gave one over ten times higher in 1 (2%), by 300,000 times, and over ten times lower in 2.", "DFT refines only the potential's lowest saddle for a stage, unless that fails. "], "molecules": {"RuO4": {"spin": "singlet", "charges_e": ["Ru +1.07"], "dipole_D": 0.0, "symmetry_number": 12}, "CH3OH": {"spin": "singlet", "reacting_bonds": ["H–O 0.96 Å, order 0.98"], "dipole_D": 1.78, "symmetry_number": 1}, "RuO3(CH3O)(OH)": {"spin": "singlet", "reacting_bonds": ["Ru–O 1.91 Å, order 0.92", "H–O 0.97 Å, order 0.94"], "charges_e": ["Ru +1.03"], "dipole_D": 1.81, "symmetry_number": 1}}, "the_parted_bond_in_the_product": "H–O 3.27 Å, order 0.00", "reaction_enthalpy_at_298_K_kJ_mol": {"ωB97M-V": 91.7, "PW6B95-D3(BJ)": 83.4, "PBE0-D3(BJ)": 82.8, "r²SCAN-D4": 61.8, "CCSD(T)": 84.8, "range": "29.9 kJ/mol, 37% of their mean size", "signs": "agree"}, "of_which_zero_point_kJ_mol": 6.3, "reaction_entropy_at_298_K_J_mol_K": -146.9, "ωB97M-V_reaction_free_energy_at_1_bar_kJ_mol": {"100 °C": 146.8, "200 °C": 161.7, "300 °C": 176.4, "400 °C": 190.9}, "paths": [{"whole_spin": "singlet", "tries": 192, "path": "The lowest found. A lower one may exist.", "stages": [{"saddle_between": "the reactants' complex and the product, by descents in DFT", "imaginary_mode_cm-1": "1105i", "enthalpy_over_the_free_reactants_at_298_K_kJ_mol": {"ωB97M-V": 116.1, "PW6B95-D3(BJ)": 111.2, "PBE0-D3(BJ)": 105.2, "r²SCAN-D4": 86.3, "CCSD(T)": 107.5, "range": "29.8 kJ/mol, 28% of their mean size", "signs": "agree"}, "of_which_zero_point_kJ_mol": -4.6, "entropy_at_298_K_J_mol_K": -148.5, "parting": ["H–O 1.31 Å, order 0.34"], "forming": ["Ru–O 2.16 Å, order 0.58", "H–O 1.12 Å, order 0.61"], "charge_on_the_first_reactants_atoms_e": 0.05, "structure_Å": "Ru 0.00 0.00 0.00; O -0.66 -0.46 1.45; O -1.03 0.20 -1.47; O 0.22 1.64 0.13; O 1.49 -0.66 -0.23; C -1.60 -2.70 0.11; H -1.00 -3.19 0.90; H -2.42 -2.14 0.60; H -2.05 -3.49 -0.52; O -0.80 -1.88 -0.70; H -1.24 -0.90 -1.45"}]}], "rates": {"°C": [100, 200, 300, 400], "log10_rate_constant_cm3_per_molecule_and_s": {"ωB97M-V": [-30.1, -26.6, -24.3, -22.7], "PW6B95-D3(BJ)": [-29.4, -26.1, -23.9, -22.3], "PBE0-D3(BJ)": [-28.6, -25.4, -23.3, -21.8], "r²SCAN-D4": [-25.9, -23.4, -21.6, -20.4], "CCSD(T)": [-28.9, -25.7, -23.6, -22.0], "range": [4.2, 3.2, 2.7, 2.3]}, "ωB97M-V_log10_chance_per_collision": [-20.7, -17.3, -15.1, -13.4], "ωB97M-V_limited_at_300_°C_by": "a saddle", "ωB97M-V_tunnelling_factor_at_the_highest_saddle": [2.2, 1.6, 1.4, 1.3]}, "doubts": ["A single product has to lose its energy in collisions, so at a reactor's low pressure the rate can be far lower, or the product may fall apart in another way.", "Some of these results are doubtful; see the notes after them."], "notes_on_the_results": {"doubts": ["In ωB97X-D3(BJ) RuO3(CH3O)(OH) has a singlet form at least 100 kJ/mol lower, in which a new O–O bond has formed, so it may not last."]}, "run_times": ["search over shapes, conformers and spins, with the learned potential OrbMol-v2, 3 runs (5 to 11 atoms): 12 to 51 s each on 4 vCPUs (AMD EPYC, Intel Xeon).", "ωB97X-D3(BJ) relaxations and vibrations, and single points in four functionals, in PySCF, 4 runs (5 to 11 atoms): 175 to 1,691 s each on 8 vCPUs (AMD EPYC, Intel Xeon).", "ωB97X-D3(BJ) relaxations and vibrations, and single points in four functionals, in PySCF (6 atoms): 31 s on 4 vCPUs (AMD EPYC).", "search for a reaction's path, with the learned potential OrbMol-v2, 2 runs (11 atoms): 191 to 374 s each on 16 vCPUs (AMD EPYC).", "ωB97X-D3(BJ) saddle search and vibrations, and single points in four functionals, in PySCF (11 atoms): 1,845 s on 8 vCPUs (AMD EPYC).", "CCSD(T) in a triple-zeta basis, and MP2 in that and a quadruple-zeta one, in PySCF, 2 runs (11 atoms): 1,449 to 2,186 s each on 16 vCPUs (AMD EPYC, Intel Xeon).", "CCSD(T) in a triple-zeta basis, and MP2 in that and a quadruple-zeta one, in PySCF (5 atoms): 329 s on 8 vCPUs (AMD EPYC).", "CCSD(T) in a triple-zeta basis, and MP2 in that and a quadruple-zeta one, in PySCF (6 atoms): 21 s on 4 vCPUs (AMD EPYC)."]}